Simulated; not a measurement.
{"subject": "Diffusion of W's own atoms along the Σ7 (321)[-111] symmetric tilt boundary of W (bcc)", "series": ["Solutes and the host's own atoms diffusing along the Σ7 (321)[-111] symmetric tilt boundary of W (bcc), in which the moving element changes", "Diffusion of the host's own atoms along grain boundaries of W (bcc), in which the boundary changes", "Diffusion of the host's own atoms along the Σ7 (321)[-111] symmetric tilt boundary of metals, in which the host changes"], "method": "Plane-wave PAW r²SCAN, at a cutoff of 330 eV, with no spin–orbit coupling, zero-point energy, tunnelling or entropy. The periodic cell has 150 sites and one defect, 9.4 Å from its images. Its size is fixed, as are the atoms at its second boundary, 13.0 Å away. The perfect crystal's cell has 128 sites, and meshes that are about as dense. A learned potential proposed the defect's forms and the hops between them, some of several atoms at once, within about 4.5 Å of the boundary. An optimiser of ours then relaxed on r²SCAN's forces the forms that might be lowest, and the forms and saddles of the lowest routes, aiming at 0.03 eV/Å, on 4 k-points and with a Gaussian smearing of 0.25 eV. Those runs had no spin. Each relaxed hop was traced from end to end, in steps that move no atom by more than about 1 Å, so a short one may have no points but its ends and its top. No frequencies were calculated. Each energy is a single point on 26 k-points, with a search for lower electronic states, extrapolated from a smearing of 0.15 eV. There the program solves a few k-points and interpolates to the rest, and the search's trials take a coarser mesh. The other methods are such single points on r²SCAN's deciding structures, on 26 k-points, scaled to their own volume of W: PBEsol (330 eV, lengths × 0.9952) and RPBE (330 eV, lengths × 1.0091). Lengths, charges and moments are r²SCAN's. A route is a chain of hops that carries the defect on without end, at least partly along the named direction, and its migration barrier is its highest point over that defect's lowest form. An activation energy adds the cost of forming that defect, with the host's atoms taken from or given to the perfect crystal.", "known_errors": "In random cases without a gap, a second search, twice as hard and on another potential, changed the easiest direction's value by 0.03 eV on average (2% of the mean value), and by over 0.1 eV in 4 of 32, and the other direction's by 0.02 eV on average (1% of the mean value), and by over 0.1 eV in 3 of 32. In tests, mostly of metals' grain boundaries, a new search in a cell of about twice the area changed the easiest direction's value by 0.15 eV on average (8% of the mean value), and by over 0.1 eV in 7 of 12, and the other direction's by 0.13 eV on average (6% of the mean value), and by over 0.1 eV in 3 of 11. One ordered boundary or interface at 0 K isn't a real one, which is more disordered and has many routes.", "lab_check": "This sort missed its lab check, of activation energies in metals. Differences between guests in one metal were off by 0.41 eV, or 148% of their measured size. Differences between metals' self-diffusion were off by 0.50 eV, or 54% of their measured size. Most guests' measurements are of the triple product, which includes segregation, and were compared with the route's top over the guest in the perfect crystal. The median of three of our higher-energy boundaries stood for a polycrystal. Each was taken in its easiest direction, though a real polycrystal needs the harder ones too.", "clean_boundary": {"method": "r²SCAN", "crystal": "bcc", "sigma": 7, "disorientation_deg": 38.21, "energy_J_m2": 2.531, "excess_volume_A": 0.29, "work_of_separation_J_m2": 5.1, "roomiest_hole_radius_A": 2.1, "roomiest_hole_radius_in_the_bulk_A": 1.77, "repeat_in_coincidence_cells": 1, "found_by": "A search of 3,081 trials on interatomic potentials, ranked by the learned PET-MAD, varied the grains' slide, the boundary's number of atoms and its repeat, at the crystal's composition. r²SCAN relaxed the lowest candidates, and this is the lowest of those that ended soundly, or the simplest that ties with it."}, "in_the_perfect_crystal": [{"defect": "the W vacancy", "searched": {"PET-MAD": {"starts": 5, "forms": 1, "paths": 2}, "r²SCAN": {"forms": 1, "paths": 1}}, "forms": [{"form": "A", "emptiest_W_site_before_it_was_emptied": {"neighbours_A": {"W": [2.74, 2.74, 2.74, 2.74, 2.74, 2.74, 2.74, 2.74, 3.17, 3.17, 3.17, 3.17, 3.17, 3.17]}, "next_atom_beyond_those_A": 4.48, "Voronoi_volume_A3": 15.9}, "nearest_atom_to_that_site_now_A": 2.72, "over_the_lowest_form_eV": {"r²SCAN": 0.0}}], "formation_energy_eV": {"r²SCAN": 3.56, "PBEsol": 3.39, "RPBE": 3.18}, "main_hops": [{"hop": 1, "between_forms": ["A", "A"], "atoms_that_move_A": [["W", 2.7]], "W_at_the_top": {"neighbours_A": {"W": [2.67, 2.67, 2.67, 2.68, 2.68, 2.68]}, "next_atom_beyond_those_A": 3.37, "Voronoi_volume_A3": 19.6, "Bader_charge_e": 0.11}, "top_over_its_two_ends_eV": {"r²SCAN": [1.92, 1.92]}, "top_over_the_lowest_form_eV": {"r²SCAN": 1.92}}], "lowest_route_in_any_direction": {"hops_in_a_repeat": 1, "repeat_A": 2.74, "highest_hop": 1, "migration_barrier_eV": {"r²SCAN": 1.92, "PBEsol": 1.76, "RPBE": 1.69}}}, {"defect": "the W interstitial", "searched": {"PET-MAD": {"starts": 35, "forms": 3, "paths": 283}, "r²SCAN": {"forms": 3, "paths": 4, "further_tops_looked_at": 34}}, "forms": [{"form": "A", "W_atom_farthest_off_a_site": {"neighbours_A": {"W": [2.24, 2.29, 2.51, 2.64, 2.64, 2.77, 2.77]}, "next_atom_beyond_those_A": 3.02, "Voronoi_volume_A3": 14.1, "from_the_nearest_W_site_A": 1.12, "Bader_charge_e": -0.31}, "host_atoms_well_off_their_sites": 2, "over_the_lowest_form_eV": {"r²SCAN": 0.0}}, {"form": "B", "W_atom_farthest_off_a_site": {"neighbours_A": {"W": [2.23, 2.29, 2.51, 2.63, 2.64, 2.77, 2.78]}, "next_atom_beyond_those_A": 3.04, "Voronoi_volume_A3": 14.1, "from_the_nearest_W_site_A": 1.12, "Bader_charge_e": -0.31}, "host_atoms_well_off_their_sites": 2, "over_the_lowest_form_eV": {"r²SCAN": 0.0}}, {"form": "C", "W_atom_farthest_off_a_site": {"neighbours_A": {"W": [2.23, 2.29, 2.51, 2.63, 2.65, 2.76, 2.78]}, "next_atom_beyond_those_A": 3.02, "Voronoi_volume_A3": 14.1, "from_the_nearest_W_site_A": 1.12, "Bader_charge_e": -0.31}, "host_atoms_well_off_their_sites": 2, "over_the_lowest_form_eV": {"r²SCAN": 0.0}}], "formation_energy_eV": {"r²SCAN": 11.02, "PBEsol": 10.66, "RPBE": 10.24}, "main_hops": [{"hop": 1, "between_forms": ["C", "C"], "atoms_that_move_A": [["W", 1.17], ["W", 1.17], ["W", 0.89], ["W", 0.89]], "W_at_the_top": {"neighbours_A": {"W": [2.27, 2.27, 2.57, 2.57, 2.7, 2.7, 2.83, 2.84]}, "next_atom_beyond_those_A": 3.3, "Voronoi_volume_A3": 14.1, "Bader_charge_e": -0.35}, "top_over_its_two_ends_eV": {"r²SCAN": [0.07, 0.07]}, "top_over_the_lowest_form_eV": {"r²SCAN": 0.07}}], "lowest_route_in_any_direction": {"hops_in_a_repeat": 2, "repeat_A": 10.98, "highest_hop": 1, "migration_barrier_eV": {"r²SCAN": 0.07, "PBEsol": 0.03, "RPBE": 0.05}}}], "at_the_boundary": [{"defect": "the W vacancy", "searched": {"PET-MAD": {"starts": 42, "forms": 10, "paths": 57}, "r²SCAN": {"forms": 8, "paths": 4, "further_tops_looked_at": 1}}, "forms": [{"form": "A", "emptiest_W_site_before_it_was_emptied": {"height_A": 1.73, "neighbours_A": {"W": [2.55, 2.6, 2.69, 2.71, 2.74, 2.74, 2.75, 2.92, 3.04, 3.08, 3.09, 3.26]}, "next_atom_beyond_those_A": 3.83, "Voronoi_volume_A3": 15.9}, "nearest_atom_to_that_site_now_A": 2.31, "over_the_lowest_form_eV": {"r²SCAN": 0.0}}, {"form": "B", "emptiest_W_site_before_it_was_emptied": {"height_A": 0.61, "neighbours_A": {"W": [2.55, 2.62, 2.67, 2.74, 2.74, 2.75, 2.81, 2.92, 3.08, 3.08, 3.12, 3.21]}, "next_atom_beyond_those_A": 3.83, "Voronoi_volume_A3": 16.1}, "nearest_atom_to_that_site_now_A": 2.3, "over_the_lowest_form_eV": {"r²SCAN": 0.08}}, {"form": "C", "emptiest_W_site_before_it_was_emptied": {"height_A": 2.15, "neighbours_A": {"W": [2.67, 2.69, 2.73, 2.73, 2.74, 2.74, 2.79, 2.83, 3.08, 3.12, 3.16, 3.19, 3.22]}, "next_atom_beyond_those_A": 3.94, "Voronoi_volume_A3": 16.1}, "nearest_atom_to_that_site_now_A": 2.52, "over_the_lowest_form_eV": {"r²SCAN": 0.8}}, {"form": "D", "emptiest_W_site_before_it_was_emptied": {"height_A": 0.66, "neighbours_A": {"W": [2.74, 2.74, 2.74, 2.75, 2.8, 2.8, 2.81, 2.83, 3.18, 3.18, 3.21, 3.25, 3.26]}, "next_atom_beyond_those_A": 3.94, "Voronoi_volume_A3": 16.9}, "nearest_atom_to_that_site_now_A": 2.64, "over_the_lowest_form_eV": {"r²SCAN": 0.92}}, {"form": "E", "emptiest_W_site_before_it_was_emptied": {"height_A": 3.02, "neighbours_A": {"W": [2.62, 2.69, 2.7, 2.74, 2.74, 2.75, 2.79, 2.89, 3.08, 3.11, 3.14, 3.16, 3.22, 3.33]}, "next_atom_beyond_those_A": 4.4, "Voronoi_volume_A3": 15.9}, "nearest_atom_to_that_site_now_A": 2.46, "over_the_lowest_form_eV": {"r²SCAN": 0.92}}, {"form": "F", "emptiest_W_site_before_it_was_emptied": {"height_A": 4.14, "neighbours_A": {"W": [2.6, 2.71, 2.72, 2.74, 2.74, 2.74, 2.78, 2.84, 3.08, 3.13, 3.15, 3.16, 3.22, 3.29]}, "next_atom_beyond_those_A": 4.37, "Voronoi_volume_A3": 15.8}, "nearest_atom_to_that_site_now_A": 2.42, "over_the_lowest_form_eV": {"r²SCAN": 1.06}}, {"form": "G", "emptiest_W_site_before_it_was_emptied": {"height_A": 2.29, "neighbours_A": {"W": [2.69, 2.73, 2.74, 2.74, 2.74, 2.84, 2.84, 3.04, 3.18, 3.18, 3.22, 3.29]}, "next_atom_beyond_those_A": 3.53, "Voronoi_volume_A3": 17.7}, "nearest_atom_to_that_site_now_A": 2.54, "over_the_lowest_form_eV": {"r²SCAN": 1.14}}], "formation_energy_eV": {"r²SCAN": 2.23, "PBEsol": 2.16, "RPBE": 2.05}, "main_hops": [{"hop": 1, "between_forms": ["A", "G"], "atoms_that_move_A": [["W", 2.45]], "W_at_the_top": {"height_A": 1.63, "neighbours_A": {"W": [2.58, 2.62, 2.72, 2.73, 3.0, 3.01, 3.03]}, "next_atom_beyond_those_A": 3.27, "Voronoi_volume_A3": 20.6, "Bader_charge_e": 0.12}, "top_over_its_two_ends_eV": {"r²SCAN": [1.56, 0.42]}, "top_over_the_lowest_form_eV": {"r²SCAN": 1.56}}, {"hop": 2, "between_forms": ["A", "D"], "atoms_that_move_A": [["W", 2.65]], "W_at_the_top": {"height_A": 1.46, "neighbours_A": {"W": [2.57, 2.59, 2.65, 2.67, 2.71, 2.85, 2.92, 3.12]}, "next_atom_beyond_those_A": 3.47, "Voronoi_volume_A3": 18.8, "Bader_charge_e": 0.02}, "top_over_its_two_ends_eV": {"r²SCAN": [1.59, 0.68]}, "top_over_the_lowest_form_eV": {"r²SCAN": 1.59}}, {"hop": 3, "between_forms": ["A", "A"], "atoms_that_move_A": [["W", 2.65]], "W_at_the_top": {"height_A": 1.7, "neighbours_A": {"W": [2.43, 2.55, 2.57, 2.67, 2.84, 3.09]}, "next_atom_beyond_those_A": 3.12, "Voronoi_volume_A3": 19.1, "Bader_charge_e": -0.01}, "top_over_its_two_ends_eV": {"r²SCAN": [1.67, 1.67]}, "top_over_the_lowest_form_eV": {"r²SCAN": 1.67}}, {"hop": 4, "between_forms": ["D", "G"], "atoms_that_move_A": [["W", 2.59]], "W_at_the_top": {"height_A": 1.11, "neighbours_A": {"W": [2.68, 2.71, 2.73, 2.82, 2.86, 2.95, 3.19, 3.32]}, "next_atom_beyond_those_A": 3.38, "Voronoi_volume_A3": 21.0, "Bader_charge_e": 0.05}, "top_over_its_two_ends_eV": {"r²SCAN": [0.92, 0.69]}, "top_over_the_lowest_form_eV": {"r²SCAN": 1.84}}], "lowest_route_along_[-111]": {"hops_in_a_repeat": 1, "repeat_A": {"[-111]": 2.74, "[1-45]": 0.0}, "highest_hop": 3, "migration_barrier_eV": {"r²SCAN": 1.67, "PBEsol": 1.54, "RPBE": 1.52}}, "lowest_route_along_[1-45]": {"hops_in_a_repeat": 3, "repeat_A": {"[-111]": 0.92, "[1-45]": 6.85}, "highest_hop": 4, "migration_barrier_eV": {"r²SCAN": 1.84, "PBEsol": 1.75, "RPBE": 1.63}}}, {"defect": "the W interstitial", "searched": {"PET-MAD": {"starts": 148, "forms": 5, "paths": 42}, "r²SCAN": {"forms": 5, "paths": 3}}, "forms": [{"form": "A", "W_atom_farthest_off_a_site": {"height_A": 0.54, "neighbours_A": {"W": [2.34, 2.44, 2.53, 2.64, 2.7, 2.71, 2.84]}, "next_atom_beyond_those_A": 2.99, "Voronoi_volume_A3": 15.2, "from_the_nearest_W_site_A": 1.74, "Bader_charge_e": -0.26}, "host_atoms_well_off_their_sites": 1, "over_the_lowest_form_eV": {"r²SCAN": 0.0}}, {"form": "B", "W_atom_farthest_off_a_site": {"height_A": 0.48, "neighbours_A": {"W": [2.33, 2.49, 2.52, 2.68, 2.71, 2.71, 2.84]}, "next_atom_beyond_those_A": 3.04, "Voronoi_volume_A3": 14.9, "from_the_nearest_W_site_A": 1.67, "Bader_charge_e": -0.27}, "host_atoms_well_off_their_sites": 2, "over_the_lowest_form_eV": {"r²SCAN": 0.36}}, {"form": "C", "W_atom_farthest_off_a_site": {"height_A": 0.26, "neighbours_A": {"W": [2.41, 2.49, 2.51, 2.56, 2.69, 2.86, 3.0, 3.0]}, "next_atom_beyond_those_A": 3.16, "Voronoi_volume_A3": 15.9, "from_the_nearest_W_site_A": 1.78, "Bader_charge_e": -0.14}, "host_atoms_well_off_their_sites": 3, "over_the_lowest_form_eV": {"r²SCAN": 2.07}}, {"form": "D", "W_atom_farthest_off_a_site": {"height_A": 0.98, "neighbours_A": {"W": [2.48, 2.51, 2.67, 2.72, 2.8, 2.83, 2.91, 2.92]}, "next_atom_beyond_those_A": 3.23, "Voronoi_volume_A3": 16.9, "from_the_nearest_W_site_A": 1.42, "Bader_charge_e": -0.12}, "host_atoms_well_off_their_sites": 5, "over_the_lowest_form_eV": {"r²SCAN": 3.42}}, {"form": "E", "W_atom_farthest_off_a_site": {"height_A": 0.39, "neighbours_A": {"W": [2.29, 2.31]}, "next_atom_beyond_those_A": 2.72, "Voronoi_volume_A3": 15.5, "from_the_nearest_W_site_A": 1.36, "Bader_charge_e": -0.17}, "host_atoms_well_off_their_sites": 3, "over_the_lowest_form_eV": {"r²SCAN": 4.06}}], "formation_energy_eV": {"r²SCAN": 2.33, "PBEsol": 2.24, "RPBE": 2.17}, "main_hops": [{"hop": 1, "between_forms": ["A", "A"], "atoms_that_move_A": [["W", 2.74]], "W_at_the_top": {"height_A": 0.45, "neighbours_A": {"W": [2.41, 2.45, 2.5, 2.55, 2.59, 2.62]}, "next_atom_beyond_those_A": 3.01, "Voronoi_volume_A3": 15.5, "Bader_charge_e": -0.28}, "top_over_its_two_ends_eV": {"r²SCAN": [0.72, 0.72]}, "top_over_the_lowest_form_eV": {"r²SCAN": 0.72}}, {"hop": 2, "between_forms": ["C", "A"], "atoms_that_move_A": [["W", 1.35], ["W", 1.31], ["W", 1.19]], "W_at_the_top": {"height_A": 1.75, "neighbours_A": {"W": [2.63, 2.65, 2.66, 2.68, 2.7, 2.73, 2.82]}, "next_atom_beyond_those_A": 3.18, "Voronoi_volume_A3": 17.7, "Bader_charge_e": 0.07}, "top_over_its_two_ends_eV": {"r²SCAN": [0.21, 2.28]}, "top_over_the_lowest_form_eV": {"r²SCAN": 2.28}}, {"hop": 3, "between_forms": ["A", "C"], "atoms_that_move_A": [["W", 1.87], ["W", 1.79], ["W", 1.22]], "W_at_the_top": {"height_A": 1.53, "neighbours_A": {"W": [2.61, 2.64, 2.77, 2.81, 2.82, 2.91, 3.03, 3.14, 3.22]}, "next_atom_beyond_those_A": 3.33, "Voronoi_volume_A3": 18.6, "Bader_charge_e": 0.09}, "top_over_its_two_ends_eV": {"r²SCAN": [3.75, 1.68]}, "top_over_the_lowest_form_eV": {"r²SCAN": 3.75}}], "lowest_route_along_[-111]": {"hops_in_a_repeat": 1, "repeat_A": {"[-111]": 2.74, "[1-45]": 0.0}, "highest_hop": 1, "migration_barrier_eV": {"r²SCAN": 0.72, "PBEsol": 0.72, "RPBE": 0.66}}, "lowest_route_along_[1-45]": {"hops_in_a_repeat": 2, "repeat_A": {"[-111]": 0.92, "[1-45]": 6.85}, "highest_hop": 3, "migration_barrier_eV": {"r²SCAN": 3.75, "PBEsol": 3.56, "RPBE": 3.42}}}], "result": {"in the perfect crystal": {"carried_in_r²SCAN_by": "the W vacancy", "activation_energy_eV": {"r²SCAN": 5.49, "PBEsol": 5.15, "RPBE": 4.87}}, "along [-111]": {"carried_in_r²SCAN_by": "the W interstitial", "activation_energy_eV": {"r²SCAN": 3.04, "PBEsol": 2.95, "RPBE": 2.84}}, "along [1-45]": {"carried_in_r²SCAN_by": "the W vacancy", "activation_energy_eV": {"r²SCAN": 4.07, "PBEsol": 3.91, "RPBE": 3.67}}, "easiest_direction_less_the_perfect_crystal_eV": {"r²SCAN": -2.44, "PBEsol": -2.19, "RPBE": -2.04}, "agreement": "The methods agree on the sign. In r²SCAN, PBEsol and RPBE the activation energy is lower along the boundary. They span 0.40 eV, or 16% of the largest.", "log10_rates": {"about": "The common logarithm of (kT/h) exp(−E/kT), per second, with that activation energy as E. The prefactor is assumed, and entropies and correlation are left out, so it may be off by a few powers of ten.", "at_100_C": {"easiest direction": {"r²SCAN": -28.2, "PBEsol": -27.0, "RPBE": -25.5, "spread": 2.7}, "perfect crystal": {"r²SCAN": -61.3, "PBEsol": -56.7, "RPBE": -52.9, "spread": 8.4}}, "at_400_C": {"easiest direction": {"r²SCAN": -9.6, "PBEsol": -8.9, "RPBE": -8.1, "spread": 1.5}, "perfect crystal": {"r²SCAN": -28.0, "PBEsol": -25.4, "RPBE": -23.3, "spread": 4.7}}}}, "structures": {"of": "the W interstitial, at the boundary, relaxed in r²SCAN", "cell_A": [[7.3185, 6.8458, 0.0], [-6.4037, 6.8458, 0.0], [0.0, 0.0, 25.9923]], "boundary_at_z_A": 13.0, "symbols": "W W W W W W W W W W W W W W W W W W W W W W W W W W W W W W W W W W W W W W W W W W W W W W W W W W W W W W W W W W W W W W W W W W W W W W W W W W W W W W W W W W W W W W W W W W W W W W W W W W W W W W W W W W W W W W W W W W W W W W W W W W W W W W W W W W W W W W W W W W W W W W W W W W W W W W W", "lowest_form_A": [[-3.21, 8.04, 0.61], [-1.44, 10.57, 1.1], [-2.21, 8.12, 24.26], [-2.31, 12.56, 25.34], [0.45, 1.2, 0.61], [2.22, 3.72, 1.1], [1.45, 1.27, 24.26], [1.35, 5.72, 25.34], [-0.47, 8.04, 0.61], [1.3, 10.57, 1.1], [0.53, 8.12, 24.26], [0.43, 12.56, 25.34], [2.28, 8.04, 0.61], [4.05, 10.57, 1.1], [3.28, 8.12, 24.26], [3.18, 12.56, 25.34], [5.02, 8.04, 0.61], [6.79, 10.57, 1.1], [6.02, 8.12, 24.26], [5.92, 12.56, 25.34], [-2.32, 12.94, 2.14], [-2.3, 8.58, 3.0], [-3.23, 11.0, 3.75], [-4.15, 13.45, 4.64], [-1.39, 9.05, 5.48], [-2.3, 11.49, 6.29], [-2.29, 7.1, 7.16], [-3.19, 9.53, 7.98], [-4.12, 11.99, 8.75], [-1.35, 7.58, 9.7], [-2.17, 9.99, 10.51], [-3.2, 12.55, 11.15], [-3.12, 7.98, 12.28], [-2.3, 12.48, 13.64], [-4.17, 9.92, 14.7], [-3.18, 7.53, 15.24], [-3.18, 12.0, 16.1], [-2.24, 9.53, 16.89], [-1.35, 7.09, 17.72], [-4.1, 11.49, 18.59], [-3.18, 9.05, 19.39], [-3.18, 13.44, 20.23], [-2.27, 11.0, 21.11], [-1.34, 8.57, 21.87], [-4.11, 12.94, 22.76], [-3.21, 10.54, 23.73], [1.34, 6.09, 2.14], [1.35, 1.74, 3.0], [0.43, 4.15, 3.75], [-0.49, 6.6, 4.64], [2.27, 2.21, 5.47], [1.35, 4.64, 6.28], [1.36, 0.24, 7.15], [0.43, 2.68, 7.96], [-0.47, 5.13, 8.8], [2.32, 0.72, 9.67], [1.33, 3.13, 10.34], [0.44, 5.57, 11.25], [0.55, 1.19, 12.32], [1.34, 5.77, 13.67], [-0.42, 3.13, 14.18], [0.45, 0.74, 15.2], [0.45, 5.12, 16.1], [1.35, 2.66, 16.97], [2.31, 0.22, 17.73], [-0.45, 4.64, 18.58], [0.46, 2.19, 19.41], [0.48, 6.6, 20.23], [1.39, 4.15, 21.12], [2.32, 1.72, 21.88], [-0.45, 6.09, 22.75], [0.44, 3.7, 23.73], [0.43, 12.93, 2.13], [0.44, 8.58, 3.0], [-0.48, 11.0, 3.75], [-1.4, 13.44, 4.64], [1.35, 9.06, 5.49], [0.44, 11.49, 6.3], [0.44, 7.1, 7.16], [-0.44, 9.54, 8.01], [-1.37, 11.98, 8.8], [1.37, 7.62, 9.7], [0.52, 10.0, 10.67], [-0.49, 12.46, 11.23], [-0.4, 7.99, 12.32], [0.44, 12.5, 13.6], [-1.36, 9.94, 14.15], [-0.45, 7.61, 15.19], [-0.45, 11.95, 16.04], [0.47, 9.54, 16.81], [1.39, 7.1, 17.72], [-1.35, 11.48, 18.56], [-0.43, 9.05, 19.38], [-0.44, 13.43, 20.23], [0.47, 11.0, 21.1], [1.41, 8.57, 21.87], [-1.36, 12.94, 22.75], [-0.47, 10.54, 23.73], [3.17, 12.94, 2.14], [3.18, 8.58, 3.0], [2.26, 11.0, 3.76], [1.34, 13.44, 4.64], [4.09, 9.06, 5.49], [3.18, 11.49, 6.31], [3.19, 7.11, 7.15], [2.28, 9.55, 8.05], [1.37, 11.97, 8.82], [4.13, 7.64, 9.7], [3.24, 10.02, 10.69], [2.24, 12.45, 11.25], [2.35, 8.01, 12.35], [3.2, 12.5, 13.61], [1.39, 9.98, 14.12], [2.32, 7.64, 15.2], [2.29, 11.94, 16.03], [3.21, 9.55, 16.8], [4.14, 7.1, 17.71], [1.39, 11.48, 18.55], [2.31, 9.06, 19.36], [2.3, 13.43, 20.23], [3.22, 11.0, 21.1], [4.15, 8.57, 21.87], [1.38, 12.94, 22.75], [2.27, 10.54, 23.72], [5.91, 12.94, 2.14], [5.93, 8.58, 3.0], [5.0, 11.0, 3.75], [4.09, 13.44, 4.64], [6.83, 9.05, 5.47], [5.92, 11.49, 6.3], [5.93, 7.1, 7.16], [5.02, 9.55, 8.03], [4.11, 11.96, 8.83], [6.87, 7.6, 9.69], [5.96, 10.0, 10.65], [5.0, 12.43, 11.26], [5.12, 8.01, 12.33], [5.95, 12.51, 13.63], [4.16, 9.97, 14.12], [5.04, 7.61, 15.16], [5.04, 11.95, 16.05], [5.94, 9.54, 16.82], [6.87, 7.08, 17.71], [4.14, 11.48, 18.56], [5.04, 9.05, 19.37], [5.05, 13.44, 20.23], [5.96, 11.0, 21.12], [6.89, 8.57, 21.88], [4.12, 12.94, 22.75], [5.02, 10.54, 23.73], [2.42, 3.68, 12.45]], "top_of_the_easiest_route_A": [[-3.21, 8.04, 0.61], [-1.44, 10.57, 1.1], [-2.21, 8.12, 24.26], [-2.31, 12.56, 25.34], [0.45, 1.2, 0.61], [2.22, 3.72, 1.1], [1.45, 1.27, 24.26], [1.35, 5.72, 25.34], [-0.47, 8.04, 0.61], [1.3, 10.57, 1.1], [0.53, 8.12, 24.26], [0.43, 12.56, 25.34], [2.28, 8.04, 0.61], [4.05, 10.57, 1.1], [3.28, 8.12, 24.26], [3.18, 12.56, 25.34], [5.02, 8.04, 0.61], [6.79, 10.57, 1.1], [6.02, 8.12, 24.26], [5.92, 12.56, 25.34], [-2.33, 12.94, 2.14], [-2.32, 8.58, 3.0], [-3.25, 11.0, 3.74], [-4.16, 13.44, 4.64], [-1.41, 9.05, 5.47], [-2.33, 11.49, 6.27], [-2.33, 7.08, 7.15], [-3.26, 9.52, 7.92], [-4.16, 11.97, 8.77], [-1.39, 7.54, 9.66], [-2.26, 9.97, 10.23], [-3.28, 12.56, 11.16], [-3.24, 7.88, 12.26], [-2.25, 12.62, 13.71], [-4.18, 9.94, 14.47], [-3.15, 7.56, 15.19], [-3.17, 11.97, 16.11], [-2.24, 9.52, 16.88], [-1.32, 7.08, 17.72], [-4.08, 11.48, 18.58], [-3.16, 9.04, 19.39], [-3.16, 13.44, 20.24], [-2.26, 11.0, 21.12], [-1.33, 8.57, 21.88], [-4.1, 12.94, 22.76], [-3.21, 10.55, 23.73], [1.33, 6.09, 2.14], [1.34, 1.74, 3.0], [0.41, 4.15, 3.75], [-0.51, 6.6, 4.64], [2.23, 2.2, 5.47], [1.32, 4.64, 6.29], [1.33, 0.24, 7.16], [0.42, 2.69, 8.05], [-0.5, 5.11, 8.83], [2.26, 0.73, 9.68], [1.38, 3.16, 10.64], [0.39, 5.61, 11.24], [0.45, 1.12, 12.34], [1.43, 5.6, 13.61], [-0.45, 3.11, 14.16], [0.5, 0.73, 15.19], [0.48, 5.12, 16.07], [1.4, 2.68, 16.89], [2.33, 0.24, 17.71], [-0.42, 4.64, 18.56], [0.49, 2.2, 19.39], [0.49, 6.59, 20.23], [1.4, 4.15, 21.11], [2.33, 1.73, 21.88], [-0.44, 6.09, 22.75], [0.45, 3.7, 23.73], [0.42, 12.94, 2.14], [0.43, 8.58, 3.0], [-0.5, 11.0, 3.75], [-1.42, 13.45, 4.64], [1.33, 9.06, 5.48], [0.42, 11.49, 6.29], [0.42, 7.09, 7.15], [-0.46, 9.53, 7.97], [-1.4, 12.02, 8.76], [1.33, 7.62, 9.7], [0.44, 9.99, 10.64], [-0.56, 12.43, 11.23], [-0.52, 8.03, 12.34], [0.45, 12.5, 13.62], [-1.16, 9.98, 14.45], [-0.38, 7.55, 15.21], [-0.41, 11.99, 16.09], [0.52, 9.53, 16.87], [1.42, 7.09, 17.73], [-1.33, 11.48, 18.58], [-0.41, 9.05, 19.38], [-0.42, 13.44, 20.24], [0.49, 11.0, 21.11], [1.42, 8.57, 21.87], [-1.35, 12.94, 22.75], [-0.46, 10.54, 23.73], [3.16, 12.93, 2.14], [3.17, 8.59, 3.0], [2.24, 11.0, 3.76], [1.32, 13.44, 4.64], [4.07, 9.06, 5.49], [3.16, 11.48, 6.31], [3.16, 7.11, 7.16], [2.25, 9.54, 8.04], [1.33, 11.97, 8.82], [4.09, 7.64, 9.7], [3.18, 10.0, 10.69], [2.18, 12.42, 11.26], [2.27, 8.01, 12.36], [3.19, 12.47, 13.62], [1.48, 9.96, 14.16], [2.33, 7.59, 15.2], [2.32, 11.95, 16.05], [3.25, 9.54, 16.82], [4.16, 7.1, 17.73], [1.42, 11.48, 18.56], [2.34, 9.05, 19.38], [2.32, 13.44, 20.23], [3.23, 11.0, 21.1], [4.16, 8.58, 21.87], [1.39, 12.94, 22.75], [2.28, 10.55, 23.73], [5.9, 12.93, 2.14], [5.92, 8.58, 3.0], [4.99, 11.0, 3.76], [4.07, 13.44, 4.64], [6.81, 9.06, 5.49], [5.9, 11.48, 6.31], [5.91, 7.11, 7.16], [5.0, 9.55, 8.05], [4.07, 11.95, 8.83], [6.83, 7.6, 9.72], [5.96, 10.0, 10.7], [4.95, 12.4, 11.25], [5.04, 8.0, 12.33], [5.98, 12.48, 13.6], [4.18, 9.97, 14.13], [5.09, 7.63, 15.21], [5.07, 11.95, 16.03], [5.98, 9.55, 16.82], [6.91, 7.1, 17.72], [4.16, 11.48, 18.55], [5.07, 9.06, 19.37], [5.07, 13.44, 20.23], [5.98, 11.0, 21.11], [6.9, 8.57, 21.87], [4.13, 12.94, 22.75], [5.03, 10.54, 23.72], [3.67, 3.56, 12.55]]}, "run_times": ["search for forms and paths on the learned potential PET-MAD, 3 runs (129 to 151 atoms): 28 to 955 s each on 16 vCPUs (AMD EPYC, Intel Xeon).", "r²SCAN relaxations of forms, paths and saddles in the DFT code, 20 runs (127 to 151 atoms): 114 to 1,755 s each on 8 vCPUs (AMD EPYC, Intel Xeon).", "search for forms and paths on the learned potential PET-MAD, 18 runs (127 to 151 atoms): 2 to 5,157 s each on 8 vCPUs (AMD EPYC, AMD EPYC 9755, Intel Xeon).", "r²SCAN single point, with a search for lower electronic states, in the DFT code, 16 runs (127 to 150 atoms): 28 to 48 s each on one H200.", "PBEsol stresses of the perfect crystal, for its lattice, in the DFT code (1 atoms): 4 s on 16 vCPUs (AMD EPYC).", "PBEsol single point, with a search for lower electronic states, in the DFT code, 8 runs (127 to 151 atoms): 13 to 26 s each on one H200.", "RPBE stresses of the perfect crystal, for its lattice, in the DFT code (1 atoms): 5 s on 16 vCPUs (AMD EPYC).", "RPBE single point, with a search for lower electronic states, in the DFT code, 9 runs (129 to 151 atoms): 13 to 27 s each on one H200.", "r²SCAN single point, with a search for lower electronic states, in the DFT code, 9 runs (128 to 151 atoms): 241 to 1,311 s each on 16 vCPUs (AMD EPYC, Intel Xeon).", "PBEsol single point, with a search for lower electronic states, in the DFT code, 3 runs (129 to 151 atoms): 17 to 24 s each on one H100.", "PBEsol single point, with a search for lower electronic states, in the DFT code, 2 runs (128 to 150 atoms): 88 to 553 s each on 16 vCPUs (AMD EPYC).", "RPBE single point, with a search for lower electronic states, in the DFT code, 3 runs (127 to 129 atoms): 14 to 21 s each on one H100.", "r²SCAN relaxations of forms, paths and saddles in the DFT code, 8 runs (129 atoms): 10 to 138 s each on one H100.", "force constants on the learned potential PET-MAD, from which DFT's optimiser starts, 3 runs (129 atoms): 36 to 66 s each on 8 vCPUs (AMD EPYC 9755).", "r²SCAN single point, with a search for lower electronic states, in the DFT code, 2 runs (129 atoms): 32 s each on one H100.", "RPBE single point, with a search for lower electronic states, in the DFT code (128 atoms): 81 s on 16 vCPUs (AMD EPYC)."]}